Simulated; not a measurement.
{"formula": "Y2(SeO4)3", "space_group": "R-3c", "property": "phonon spectrum", "method": {"name": "harmonic phonons by finite displacements in r²SCAN", "program": "Our DFT code for the forces and phonopy 4.13 for the interpolation, with our own scripts for the force constants and sums", "known_error": "In our tests of r²SCAN, 11 of 136 crystals with a measured structure had an imaginary mode, and in 7 crystals whose lowest mode was at 20i to 73i cm⁻¹, VASP's lay within 9 cm⁻¹ of it."}, "notes": ["The force constants are from frozen waves at 4 distinct wavevectors, on a superlattice that is at least 19 Å across.", "The LO–TO splitting is from Born charges and ε∞ found by perturbation theory in our DFT code with r²SCAN.", "The zone's boundary is listed only where a wave doubles the cell.", "The dispersion's lines are in the reciprocal axes of the conventional cell, and run from Γ up to the wave that doubles the primitive cell. A point with * is interpolated, which is least sure for the lowest branches, and can make a real mode imaginary. At ζ = 0 the longitudinal modes have their shift for that direction. Only the lowest and the highest modes are listed, and … stands for the rest.", "A negative frequency is an imaginary one.", "Wavevectors q are in the reciprocal axes of the conventional cell.", "The remaining notes are on the crystal's structure and ground state.", "The gap in r²SCAN is typically 20 to 30% too narrow, by our tests."], "caution": "Some of these results are doubtful; see the notes after them.", "values": {"has_imaginary_modes": true, "most_imaginary_frequency_cm-1": -41, "most_imaginary_at": "Γ", "highest_frequency_cm-1": 1004, "optical_frequencies_at_gamma_cm-1": [-41, -25, -25, 54, 54, 58, 58, 65, 75, 75, 75, 79, 80, 86, 87, 87, 90, 92, 92, 110, 110, 118, 118, 119, 133, 133, 148, 172, 182, 182, 188, 188, 192, 192, 199, 208, 208, 217, 227, 233, 233, 236, 239, 243, 243, 296, 296, 315, 315, 325, 326, 330, 330, 332, 337, 337, 340, 373, 373, 374, 381, 381, 389, 392, 392, 401, 409, 409, 412, 436, 441, 441, 457, 457, 460, 885, 885, 886, 887, 887, 889, 889, 891, 891, 891, 896, 896, 898, 898, 900, 936, 937, 937, 937, 937, 948, 993, 1001, 1004], "frequencies_at_zone_boundary_cm-1": {"q = (1/2, 0, 1/2)": [-28, -28, 17, 17, 34, 34, 50, 50, 57, 57, 61, 61, 68, 68, 81, 81, 97, 97, 104, 104, 108, 108, 126, 126, 128, 128, 135, 135, 140, 140, 146, 146, 153, 153, 156, 156, 214, 214, 221, 221, 228, 228, 233, 233, 242, 242, 262, 262, 302, 302, 315, 315, 321, 321, 332, 332, 336, 336, 338, 338, 372, 372, 386, 386, 390, 390, 395, 395, 401, 401, 409, 409, 444, 444, 446, 446, 459, 459, 886, 886, 887, 887, 888, 888, 889, 889, 892, 892, 895, 895, 898, 898, 936, 936, 937, 937, 942, 942, 995, 995, 1000, 1000], "q = (0, 1/2, 1)": [-22, 22, 27, 36, 38, 42, 43, 43, 49, 54, 56, 57, 60, 66, 70, 75, 78, 78, 85, 86, 100, 106, 108, 112, 114, 122, 126, 131, 140, 144, 172, 183, 185, 186, 188, 197, 204, 209, 211, 214, 221, 226, 229, 237, 239, 240, 242, 243, 300, 304, 304, 309, 321, 323, 332, 333, 335, 337, 338, 340, 373, 380, 384, 385, 392, 393, 393, 393, 399, 402, 407, 410, 441, 444, 448, 454, 457, 457, 886, 887, 887, 888, 888, 889, 889, 890, 892, 894, 895, 895, 896, 897, 936, 936, 938, 939, 940, 942, 987, 998, 1000, 1002], "q = (0, 0, 3/2)": [-15, -15, 35, 35, 35, 35, 58, 58, 58, 58, 60, 60, 72, 72, 72, 72, 80, 80, 112, 112, 112, 112, 113, 113, 136, 136, 138, 138, 138, 138, 147, 147, 147, 147, 163, 163, 220, 220, 220, 220, 220, 220, 231, 231, 231, 231, 282, 282, 304, 304, 304, 304, 326, 326, 334, 334, 334, 334, 337, 337, 384, 384, 384, 384, 384, 384, 396, 396, 396, 396, 406, 406, 450, 450, 450, 450, 454, 454, 887, 887, 887, 887, 889, 889, 889, 889, 893, 893, 897, 897, 897, 897, 937, 937, 937, 937, 942, 942, 989, 989, 1003, 1003]}, "dispersion_cm-1": {"(ζ, 0, 0)": {"ζ = 0": [-41, -25, -25, 0, 0, 0, 54, 54, 58, 58, 65, 75, 75, 75, 79, 80, 86, 87, 87, 90, 91, 93, 110, 110, "…", 948, 991, 993, 1001, 1004], "ζ = 3/4*": [-29, -15, 26, 27, 37, 37, 43, 50, 53, 61, 63, 63, 68, 72, 75, 78, "…", 944, 985, 996, 1002, 1003], "ζ = 3/2": [-22, 22, 27, 36, 38, 42, 43, 43, 49, 54, 56, 57, 60, 66, 70, "…", 942, 987, 998, 1000, 1002]}, "(ζ, ζ, 0)": {"ζ = 0": [-41, -25, -25, 0, 0, 0, 54, 54, 58, 58, 65, 75, 75, 75, 79, 80, 86, 87, 87, 90, 91, 93, 110, 110, "…", 948, 991, 993, 1001, 1004], "ζ = 1/3*": [-25, -10, 11, 19, 30, 38, 42, 49, 52, 57, 64, 64, 65, 69, 75, 76, "…", 941, 992, 997, 998, 1002], "ζ = 1/2": [-22, 22, 27, 36, 38, 42, 43, 43, 49, 54, 56, 57, 60, 66, 70, "…", 942, 987, 998, 1000, 1002]}, "(0, 0, ζ)": {"ζ = 0": [-41, -25, -25, 0, 0, 0, 54, 54, 58, 58, 65, 75, 75, 75, 80, 80, 86, 87, 87, 91, 91, 92, 110, 110, 118, 118, 119, "…", 948, 970, 1001, 1003, 1004], "ζ = 3/4*": [-35, -8, -8, 18, 32, 32, 49, 49, 59, 60, 60, 69, 74, 74, 74, 82, 82, 85, 91, 103, 103, 108, 108, "…", 946, 976, 1000, 1003, 1003], "ζ = 3/2": [-15, -15, 35, 35, 35, 35, 58, 58, 58, 58, 60, 60, 72, 72, 72, 72, 80, 80, 112, 112, 112, 112, 113, 113, 136, 136, 138, 138, 138, 138, 147, 147, 147, 147, 163, 163, 220, 220, 220, 220, 220, 220, 231, 231, 231, 231, "…", 897, 897, 897, 897, 937, 937, 937, 937, 942, 942, 989, 989, 1003, 1003]}}, "density_of_states": {"bin_width_cm-1": 100, "percent_of_modes": [17, 16, 12, 20, 9, 0, 0, 0, 14, 8, 2], "percent_imaginary": 2.0}, "mean_frequency_cm-1": null, "zero_point_energy_meV_per_atom": null, "vibrational_entropy_J_per_K_mol_atoms": null, "isochoric_heat_capacity_J_per_K_mol_atoms": null}, "structure": {"cell": {"a": 9.534, "c": 25.081}, "sites": [["Y", "12c", 0, 0, 0.1453], ["Se", "18e", 0.2834, 0, 0.25], ["O", "36f", 0.0415, 0.2068, 0.1981], ["O", "36f", 0.0302, 0.2062, 0.9046]], "relaxed_in": "r²SCAN", "starting_structure": "a guess, made by putting other elements into another crystal's structure, and relaxing or resizing it with learned potentials"}, "ground_state": {"method": "r²SCAN", "program": "our DFT code", "energy_above_hull_meV_per_atom": 0, "magnetic_order": "none"}, "notes_on_the_results": {"notes": ["There are imaginary modes at 4 of the 4 wavevectors that were calculated. The lowest calculated mode is 41i cm⁻¹ at Γ. It has 97% of its kinetic energy on O, and moves the atoms mostly perpendicular to c. O moves furthest. So the crystal would distort at 0 K, unless zero-point motion prevents it. Heat can make such a structure stable, which harmonic phonons can't show.", "The optical frequencies at Γ are without the shift of the longitudinal modes, which takes none above the highest.", "The sums over the modes don't count as values, since they need every mode to be real. With every imaginary mode, which is 2.0% of all, taken as a real one of the same size, the sums over the zone give a mean frequency of 388 cm⁻¹, a zero-point energy of 72.1 meV per atom, and at 298 K an entropy of 24.6 and a heat capacity of 18.3 J/(K·mol of atoms). The lowest gap in the spectrum runs from 341 to 371 cm⁻¹."]}, "run_times": {"this_property": ["Our DFT code, r²SCAN single point (34 atoms, 32 k-points): 29 s on 4 vCPUs (AMD EPYC).", "Our DFT code, r²SCAN single point, 79 runs: from 17 s (34 atoms, 32 k-points) to 50 s (68 atoms, 16 k-points) on 16 vCPUs (AMD EPYC), summing to 42 min.", "Our DFT code, r²SCAN DFPT permittivity and Born charges with their ground state (34 atoms, 16 k-points, further k-points of its own for the field's response): 35 s on 16 vCPUs (AMD EPYC).", "phonopy, phonon spectrum and thermal properties from given force constants (34 atoms): 9 s on 4 vCPUs (AMD EPYC).", "phonopy, phonon density of states from given force constants (34 atoms): 5 s on 4 vCPUs (AMD EPYC).", "phonopy, phonon dispersion from given force constants (34 atoms): 2 s on 4 vCPUs (AMD EPYC).", "Together these used 11 vCPU-hours."]}}